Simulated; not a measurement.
{"formula": "Fr2TcF6", "space_group": "Fm-3m", "property": "magnetic ground state among collinear orders", "method": {"name": "r²SCAN", "program": "dft", "known_error": "On insulators without a U in our tests, it told rightly whether a magnet has a net moment or is an antiferromagnet in 124 of 135, missed measured ordered moments by 0.4 μB on average, and gave an order to 9 of 22 that really have none."}, "notes": ["The moments are spins alone, and a site's is that within a sphere whose radius is about 0.4 of its atom's shortest bond. That holds only a third to three quarters of a 4d or 5d ion's spin.", "The values with spin–orbit coupling rest on a further run, with no atom moved and the spins started along c. All the others leave it out.", "Nearly all the compounds of Fr from which the hull is built are copies of like elements' compounds, so a missing competing phase is likelier than usual."], "caution": "Some of these results are doubtful; see the notes after them.", "values": {"magnetic_order": "ferromagnetic", "kind_of_order_is_decided_in_this_method": false, "net_moment_μB_per_formula_unit": 3.0, "magnetisation_T": 0.18, "site_moments_μB": {"Tc": 1.72, "F": 0.07}, "with_spin_orbit": {"sizes_of_spin_moments_μB": {"Tc": 1.72}, "net_spin_moment_μB_per_formula_unit": 3.0}, "without_it_on_the_same_k_points": {"sizes_of_spin_moments_μB": {"Tc": 1.72}, "net_spin_moment_μB_per_formula_unit": 3.0}, "list_of_orders": [{"order": "spins opposed in half of the Tc–Tc pairs at 6.56 Å", "energy_meV_per_magnetic_atom": -0.1}, {"order": "spins opposed in 2/3 of the Tc–Tc pairs at 6.56 Å", "energy_meV_per_magnetic_atom": -0.1}, {"order": "parallel spins", "energy_meV_per_magnetic_atom": 0}, {"order": "no moments", "energy_meV_per_magnetic_atom": 2169}]}, "structure": {"cell": {"a": 9.279}, "sites": [["Fr", "8c", 0.25, 0.25, 0.25], ["Tc", "4a", 0, 0, 0], ["F", "24e", 0.2095, 0, 0]], "relaxed_in": "r²SCAN", "starting_structure": "a guess, made by putting other elements into another crystal's structure, with its cell estimated from like compounds, by learned potentials and a fit to DFT's volumes"}, "ground_state": {"method": "r²SCAN", "program": "dft", "energy_above_hull_meV_per_atom": 6}, "notes_on_the_results": {"notes": ["By their coarse meshes of k-points, the list's energies can be several meV off.", "The lowest orders that were compared lie within 1 meV per magnetic atom of each other, so in this method the crystal would order only below about 10 K, if at all, unless other pairs of spins couple more strongly.", "The crystal lies 6 meV per atom above another structure of this formula, one built by analogy with a form of Cs₂TcF₆, in space group P-3m1.", "The magnetic order is undecided, since the lowest states are too close to rank with confidence. One of them has opposed spins and no net moment, and the values are for another.", "No state is clearly lower than this one, of those found from four collinear starts. The list's distances and energies, per Tc, are from rougher runs with fewer k-points, on the structure relaxed from parallel spins. With the full k-points, and relaxed only where that promised a gain, the best other state lies 0.1 meV per Tc lower. That is so slight that parallel spins are shown by convention. In the list, the state at +2169 is a metal.", "Without a U, the gap in r²SCAN of a compound with moments on an open d shell can be several times too narrow."]}}